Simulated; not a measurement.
{"property": "wetting of a surface by a metal: the energies of its first pseudomorphic layers", "metal": "Ta", "substrate": "bare cubic TaN(100)", "series": ["Whole layers on bare cubic TaN(100), by the metal", "Whole layers of Ta, by the substrate"], "slab": "The slab was cut from the bulk crystal, with 3 atomic layers. The lowest is held at the bulk's places. Its cell has 6 atoms. Real cubic TaN has vacancies. A wider cell of this perfect, thin slab distorts, and gains about 0.17 eV for each top Ta, which this cell can't. It's soft, so the methods can differ widely on it. ", "method": "Plane-wave PAW DFT, with a dipole correction, a 15×15 k-mesh and 0.15 eV of Gaussian smearing, from which the energies are extrapolated to none. r²SCAN+rVV10 (cutoff 510 eV) chose the structures. PBEsol (510 eV), rev-vdW-DF2 (510 eV) and RPBE (510 eV) relaxed those again wherever they give a value, with no wider search. All are on r²SCAN+rVV10's lattice. In the DFT code each final energy had a search for lower electronic states with collinear spins, which doesn't try every magnetic order. There is no spin–orbit, zero-point or thermal term, and no vibrations were calculated. The free atom is in each method's lowest state, which needn't be the real atom's.", "search": "Each layer has one atom in the face's smallest cell. It was relaxed from several symmetric places on each of the lowest stacks so far. Each method then relaxed the best again from a shifted start with no symmetry, while the other places may be saddles. Each unslid stack that led in a method was also begun with the slab's free planes slid, with and without the buckling that goes with that, and the other methods also began from the lowest unslid stack. The face's smallest cell allows nothing with a longer period, such as a slightly denser or looser layer, a dislocation, a ripple, or an alloy or antiferromagnetic order within a layer, any of which could lie lower. The clean face is unreconstructed too, which favours wetting where the real one reconstructs.", "definitions": "A layer's energy is the best stack's with it less the best without it, for each atom, over the unstrained bulk metal. If the first is negative, a whole layer is lower than large islands on this bare surface, so the metal wets it in equilibrium. If it's positive, this pseudomorphic layer alone doesn't wet.", "known_errors": "This method missed our own mark against measurements. In r²SCAN+rVV10 the first layer's sign gave the observed growth in 29 of 35 pairs, and wrongly said 'wets' in 1 and 'does not wet' in 5, while guessing that metals alone are wetted gets 29. Most of the latter misses are cobalt's. Real growth needn't be in equilibrium, and no nitride or carbide was among those pairs. On twelve of their own faces, metals' layers, which should be zero, were within 0.04 eV of it (about 1% of their cohesive energies). The smallest cell can hold a layer that isn't stable. ", "doubts": ["Some of these results are doubtful; see the notes after them."], "layers'_energies_over_the_bulk_metal_eV": {"layer 1": {"r²SCAN+rVV10": 0.64, "PBEsol": 0.68, "rev-vdW-DF2": 0.64, "RPBE": 0.75}, "layer 2": {"r²SCAN+rVV10": -0.19, "PBEsol": -0.1, "rev-vdW-DF2": -0.11, "RPBE": -0.12}, "layer 3": {"r²SCAN+rVV10": -0.11, "PBEsol": -0.13, "rev-vdW-DF2": -0.08, "RPBE": 0.02}}, "agreement_on_the_sign": {"layer 1": "all 4 methods agree", "layer 2": "all 4 methods agree", "layer 3": "too close to tell, as a value is within 0.04 eV of zero"}, "first_layer's_change_of_the_surface_energy_J_per_m2": {"r²SCAN+rVV10": 1.07, "PBEsol": 1.14, "rev-vdW-DF2": 1.07, "RPBE": 1.24}, "first_layer's_binding_against_free_atoms_eV": {"r²SCAN+rVV10": 7.66, "PBEsol": 8.25, "rev-vdW-DF2": 7.62, "RPBE": 6.73}, "free_atom's_unpaired_electrons": {"r²SCAN+rVV10": 3.0, "PBEsol": 3.0, "rev-vdW-DF2": 3.0, "RPBE": 3.0}, "bulk_metal_cohesive_energy_eV": {"r²SCAN+rVV10": 8.3, "PBEsol": 8.93, "rev-vdW-DF2": 8.26, "RPBE": 7.48}, "in_r²SCAN+rVV10": {"surface_cell_ang": [[3.102, 0.0], [0.0, 3.102]], "bulk_metal": "bcc, with a = 3.294 Å", "principal_strains_of_the_layers_percent": {"against its own bcc (100)": [-5.8, -5.8]}, "clean_slab": {"work_function_eV": 3.38}, "with 1 layer": {"neighbours_beneath_from_the_first_layer_up": ["1 N at 2.17 Å, and straight above N at a depth of 2.17 Å"], "bader_charges_from_the_first_layer_up_e": [0.3], "Hirshfeld_moments_from_the_first_layer_up_muB": [0.0], "top_layer's_d_band_centre_within_-10_to_8_eV_of_the_Fermi_level_eV": 0.76, "work_function_eV": 4.68, "atoms_ang": ["Ta 0.000 0.000 2.000", "N 1.551 1.551 2.000", "N 0.358 0.358 4.325", "Ta 1.899 1.899 4.082", "Ta 0.307 0.307 6.569", "N 1.872 1.872 6.338", "Ta 1.922 1.922 8.505"]}, "with 2 layers": {"neighbours_beneath_from_the_first_layer_up": ["1 N at 2.25 Å, and straight above N at a depth of 2.25 Å", "1 Ta at 2.71 Å, 2 Ta at 2.80 Å and 1 Ta at 2.89 Å"], "bader_charges_from_the_first_layer_up_e": [0.35, -0.07], "Hirshfeld_moments_from_the_first_layer_up_muB": [0.0, 0.0], "top_layer's_d_band_centre_within_-10_to_8_eV_of_the_Fermi_level_eV": 0.76, "work_function_eV": 4.39, "atoms_ang": ["Ta 0.000 0.000 2.000", "N 1.551 1.551 2.000", "N 0.373 0.373 4.355", "Ta 1.912 1.912 4.095", "Ta 0.345 0.345 6.642", "N 1.909 1.909 6.307", "Ta 1.955 1.955 8.555", "Ta 3.590 3.590 10.292"]}, "with 3 layers": {"neighbours_beneath_from_the_first_layer_up": ["1 N at 2.25 Å, and straight above N at a depth of 2.25 Å", "1 Ta at 2.77 Å, 2 Ta at 2.78 Å and 1 Ta at 2.79 Å, and straight above Ta at a depth of 3.63 Å", "1 Ta at 2.74 Å, 2 Ta at 2.75 Å and 1 Ta at 2.76 Å, and straight above Ta at a depth of 3.37 Å"], "bader_charges_from_the_first_layer_up_e": [0.33, 0.09, -0.11], "Hirshfeld_moments_from_the_first_layer_up_muB": [0.0, 0.0, 0.0], "top_layer's_d_band_centre_within_-10_to_8_eV_of_the_Fermi_level_eV": 0.77, "work_function_eV": 4.26, "atoms_ang": ["Ta 0.000 0.000 2.000", "N 1.551 1.551 2.000", "N -0.384 -0.384 4.363", "Ta 1.179 1.179 4.098", "Ta -0.355 -0.355 6.660", "N 1.186 1.186 6.325", "Ta 4.277 4.277 8.577", "Ta 5.821 5.821 10.289", "Ta 7.362 7.362 11.944"]}}, "notes_on_the_results": {"doubts": ["With the stack of 1, a layer moved from r²SCAN+rVV10's structure by 0.5 Å in PBEsol, 0.5 Å in rev-vdW-DF2 and 0.5 Å in RPBE, so that energy is of another structure, which also affects any that is counted from it.", "With the stack of 2, a layer moved from r²SCAN+rVV10's structure by 0.5 Å in PBEsol and 0.5 Å in rev-vdW-DF2, so that energy is of another structure, which also affects any that is counted from it.", "With the stack of 3, a layer moved from r²SCAN+rVV10's structure by 0.5 Å in PBEsol, 0.5 Å in rev-vdW-DF2 and 0.5 Å in RPBE, so that energy is of another structure, which also affects any that is counted from it.", "Under the stack of 1 an atom of the substrate moved by 0.6 Å in r²SCAN+rVV10, so the energy there includes a change of the substrate itself.", "Under the stack of 2 an atom of the substrate moved by 0.6 Å in r²SCAN+rVV10 and 0.8 Å in RPBE, so the energy there includes a change of the substrate itself.", "Under the stack of 3 an atom of the substrate moved by 0.6 Å in r²SCAN+rVV10, so the energy there includes a change of the substrate itself."]}, "run_times": ["r²SCAN+rVV10 relaxation of a clean slab (6 atoms): 105 s on 16 vCPUs (AMD EPYC).", "r²SCAN+rVV10 relaxation of whole layers, with the search for lower states, in the DFT code, 26 runs (7 to 9 atoms): 117 to 933 s each on 8 vCPUs (AMD EPYC, Intel Xeon).", "r²SCAN+rVV10 relaxation of whole layers from a shifted start, with no symmetry, in the DFT code, 7 runs (7 to 9 atoms): 55 to 352 s each on 8 vCPUs (AMD EPYC, Intel Xeon).", "PBEsol relaxation of a clean slab, 2 runs (6 atoms): 7 to 44 s each on 16 vCPUs (AMD EPYC).", "PBEsol relaxation of whole layers, with the search for lower states, in the DFT code, 18 runs (7 to 9 atoms): 45 to 321 s each on 8 vCPUs (AMD EPYC, Intel Xeon).", "PBEsol relaxation of whole layers from a shifted start, with no symmetry, in the DFT code, 6 runs (7 to 9 atoms): 30 to 147 s each on 8 vCPUs (AMD EPYC, Intel Xeon).", "rev-vdW-DF2 relaxation of a clean slab, 2 runs (6 atoms): 9 to 40 s each on 16 vCPUs (AMD EPYC).", "rev-vdW-DF2 relaxation of whole layers, with the search for lower states, in the DFT code, 18 runs (7 to 9 atoms): 47 to 459 s each on 8 vCPUs (AMD EPYC, Intel Xeon).", "rev-vdW-DF2 relaxation of whole layers from a shifted start, with no symmetry, in the DFT code, 6 runs (7 to 9 atoms): 31 to 203 s each on 8 vCPUs (AMD EPYC, Intel Xeon).", "RPBE relaxation of a clean slab, 2 runs (6 atoms): 10 to 50 s each on 16 vCPUs (AMD EPYC).", "RPBE relaxation of whole layers, with the search for lower states, in the DFT code, 16 runs (7 to 9 atoms): 47 to 430 s each on 8 vCPUs (AMD EPYC, Intel Xeon).", "RPBE relaxation of whole layers from a shifted start, with no symmetry, in the DFT code, 6 runs (7 to 9 atoms): 27 to 183 s each on 8 vCPUs (AMD EPYC, Intel Xeon).", "r²SCAN+rVV10 single point of a clean slab, with the search for lower states, in the DFT code (6 atoms): 117 s on 16 vCPUs (AMD EPYC).", "r²SCAN+rVV10 states of a free atom in the DFT code (1 atoms): 64 s on 8 vCPUs (AMD EPYC).", "r²SCAN+rVV10 relaxation of a bulk metal in the DFT code (1 atoms): 15 s on 8 vCPUs (AMD EPYC).", "PBEsol single point of a clean slab, with the search for lower states, in the DFT code (6 atoms): 31 s on 16 vCPUs (AMD EPYC).", "PBEsol states of a free atom in the DFT code (1 atoms): 22 s on 8 vCPUs (AMD EPYC).", "PBEsol relaxation of a bulk metal in the DFT code (1 atoms): 12 s on 8 vCPUs (AMD EPYC).", "rev-vdW-DF2 single point of a clean slab, with the search for lower states, in the DFT code (6 atoms): 46 s on 16 vCPUs (AMD EPYC).", "rev-vdW-DF2 states of a free atom in the DFT code (1 atoms): 44 s on 8 vCPUs (AMD EPYC).", "rev-vdW-DF2 relaxation of a bulk metal in the DFT code (1 atoms): 13 s on 8 vCPUs (AMD EPYC).", "RPBE single point of a clean slab, with the search for lower states, in the DFT code (6 atoms): 33 s on 16 vCPUs (AMD EPYC).", "RPBE states of a free atom in the DFT code (1 atoms): 22 s on 8 vCPUs (AMD EPYC).", "RPBE relaxation of a bulk metal in the DFT code (1 atoms): 14 s on 8 vCPUs (AMD EPYC)."]}